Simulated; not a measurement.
{"series": "Wet etching by HF with H₃O⁺, with 3 further water molecules: MF₃–OSi(OH)₃", "what_changes": "the element M", "about": "These values are gathered from the members' own records, and the series may have further members that aren't given here. A pair of members is compared in the methods that have both. The methods disagree on it if two put it in opposite orders, each by more than any stated margin, and it's otherwise too close to tell if one is within that margin. Signs are counted likewise. A percentage is null where the mean size is within the margin. Agreement between methods doesn't show that they're right.", "quantities": [{"quantity": "the free-energy barrier at 25 °C, in kJ/mol, as the largest rise from the separate reactants, their complex or an intermediate", "methods_and_checks": ["Each cluster is a free molecule, whose name gives the bond that breaks after a dash, or as atoms 1 and 2 of its SMILES, and one step's rate isn't a film's etch rate. The functionals' values are def2-TZVPD single points by PySCF 2.15.1, in SMD water unless another continuum is named, on B3LYP-D4's structures, which a learned potential proposed, and with B3LYP-D4's vibrations. Any CCSD(T) is Psi4 1.11's DLPNO, with MP2's correction to the basis limit and ωB97M-V's solvation. The separate reactants are the cluster alone, and the etchant with its waters, each at 1 mol/L but for water, which is pure. Every method's barrier is along the path whose top is the lowest found by ωB97M-V, though it may start from a minimum beside that path, and every method's highest free energy is on that same path, which needn't be the lowest by the other methods. These calculations missed their check against measurements. ωB97M-V's barriers are 13 kJ/mol (17%) off on average for molecules in water, and order 49 of 53 clearly different pairs rightly, but its differences are about as far off as the measured ones are large. Against films' etch rates it's 27 kJ/mol (30%) off for Si, Ge and their compounds, and 44 (54%) too low for metals' oxides. It orders only 24 of 35 clear pairs of films rightly, and wrongly makes nitride faster than silica in dilute HF, and Ge slower than Si in H₂O₂.", "The etchant's parts start together, and the cost of bringing them together from a dilute bath is left out.", {"for": ["SnF₃–OSi(OH)₃", "TiF₃–OSi(OH)₃", "ZrF₃–OSi(OH)₃", "HfF₃–OSi(OH)₃"], "about": "A metal starts with at most four neighbours here, fewer than it has in many solids, and so may react far more easily than its film. Its levels include its uptake of water, which is taken to be fast, so they aren't like for like with a nonmetal's. It can take up only the case's own few waters, which it shares with any second metal, so it may still have too few."}], "members": [{"member": "SiF₃–OSi(OH)₃", "note": "Associative. Its zero leaves out the coming together of HF and H₃O⁺ from a dilute bath, whose free energy is +21 kJ/mol by ωB97M-V at 1 mol/L, from three waters round each.", "ωB97M-V": 38.9, "PBE0-D3(BJ)": 47.1, "r²SCAN-D4": 39.4, "LC-ωPBE-D3(BJ)": 44.4, "CCSD(T)": 50.3, "ωB97M-V in C-PCM": 57.9}, {"member": "GeF₃–OSi(OH)₃", "note": "Associative. Its zero leaves out the coming together of HF and H₃O⁺ from a dilute bath, whose free energy is +21 kJ/mol by ωB97M-V at 1 mol/L, from three waters round each.", "ωB97M-V": 38.1, "PBE0-D3(BJ)": 33.7, "r²SCAN-D4": 38.2, "LC-ωPBE-D3(BJ)": 36.9, "ωB97M-V in C-PCM": 42.8}, {"member": "SnF₃–OSi(OH)₃", "note": "Binding first. Its zero leaves out the coming together of HF and H₃O⁺ from a dilute bath, whose free energy is +21 kJ/mol by ωB97M-V at 1 mol/L, from three waters round each.", "ωB97M-V": 31.2, "PBE0-D3(BJ)": 44.8, "r²SCAN-D4": 31.3, "LC-ωPBE-D3(BJ)": 40.0, "ωB97M-V in C-PCM": 30.0}, {"member": "TiF₃–OSi(OH)₃", "note": "Binding first. Its zero leaves out the coming together of HF and H₃O⁺ from a dilute bath, whose free energy is +21 kJ/mol by ωB97M-V at 1 mol/L, from three waters round each.", "ωB97M-V": 35.9, "PBE0-D3(BJ)": 28.0, "r²SCAN-D4": 31.3, "LC-ωPBE-D3(BJ)": 32.6, "ωB97M-V in C-PCM": 38.5}, {"member": "ZrF₃–OSi(OH)₃", "note": "Binding first. Its zero leaves out the coming together of HF and H₃O⁺ from a dilute bath, whose free energy is +21 kJ/mol by ωB97M-V at 1 mol/L, from three waters round each.", "ωB97M-V": 26.8, "PBE0-D3(BJ)": 37.4, "r²SCAN-D4": 33.5, "LC-ωPBE-D3(BJ)": 35.7, "ωB97M-V in C-PCM": 27.4}, {"member": "HfF₃–OSi(OH)₃", "note": "Binding first. Its zero leaves out the coming together of HF and H₃O⁺ from a dilute bath, whose free energy is +21 kJ/mol by ωB97M-V at 1 mol/L, from three waters round each. Its record lists a doubt.", "ωB97M-V": 26.1, "PBE0-D3(BJ)": 47.5, "r²SCAN-D4": 32.7, "LC-ωPBE-D3(BJ)": 36.5, "ωB97M-V in C-PCM": 23.0}], "agreement": {"margin": 4.0, "all methods": {"on_each_member's_sign": {"agree": 6, "disagree": 0}, "on_each_pair's_order": {"agree": 1, "disagree": 6, "too_close_to_tell": 8}}, "PBE0-D3(BJ) against ωB97M-V": {"on_each_member's_sign": {"agree": 6, "disagree": 0}, "on_each_pair's_order": {"agree": 2, "disagree": 5, "too_close_to_tell": 8}, "mean_difference": 6.92, "mean_absolute_difference_as_percent_of_the_mean_size": 33.6, "mean_absolute_difference_in_changes_between_members_as_percent_of_their_mean_size": 197.8}, "r²SCAN-D4 against ωB97M-V": {"on_each_member's_sign": {"agree": 6, "disagree": 0}, "on_each_pair's_order": {"agree": 6, "disagree": 0, "too_close_to_tell": 9}, "mean_difference": 1.57, "mean_absolute_difference_as_percent_of_the_mean_size": 9.4, "mean_absolute_difference_in_changes_between_members_as_percent_of_their_mean_size": 74.5}, "LC-ωPBE-D3(BJ) against ωB97M-V": {"on_each_member's_sign": {"agree": 6, "disagree": 0}, "on_each_pair's_order": {"agree": 4, "disagree": 1, "too_close_to_tell": 10}, "mean_difference": 4.85, "mean_absolute_difference_as_percent_of_the_mean_size": 19.3, "mean_absolute_difference_in_changes_between_members_as_percent_of_their_mean_size": 99.5}, "ωB97M-V in C-PCM against ωB97M-V": {"on_each_member's_sign": {"agree": 6, "disagree": 0}, "on_each_pair's_order": {"agree": 10, "disagree": 0, "too_close_to_tell": 5}, "mean_difference": 3.77, "mean_absolute_difference_as_percent_of_the_mean_size": 15.8, "mean_absolute_difference_in_changes_between_members_as_percent_of_their_mean_size": 126.9}}}, {"quantity": "the path's highest free energy above the separate reactants at 25 °C, in kJ/mol", "methods_and_checks": ["Each cluster is a free molecule, whose name gives the bond that breaks after a dash, or as atoms 1 and 2 of its SMILES, and one step's rate isn't a film's etch rate. The functionals' values are def2-TZVPD single points by PySCF 2.15.1, in SMD water unless another continuum is named, on B3LYP-D4's structures, which a learned potential proposed, and with B3LYP-D4's vibrations. Any CCSD(T) is Psi4 1.11's DLPNO, with MP2's correction to the basis limit and ωB97M-V's solvation. The separate reactants are the cluster alone, and the etchant with its waters, each at 1 mol/L but for water, which is pure. Every method's barrier is along the path whose top is the lowest found by ωB97M-V, though it may start from a minimum beside that path, and every method's highest free energy is on that same path, which needn't be the lowest by the other methods. These calculations missed their check against measurements. ωB97M-V's barriers are 13 kJ/mol (17%) off on average for molecules in water, and order 49 of 53 clearly different pairs rightly, but its differences are about as far off as the measured ones are large. Against films' etch rates it's 27 kJ/mol (30%) off for Si, Ge and their compounds, and 44 (54%) too low for metals' oxides. It orders only 24 of 35 clear pairs of films rightly, and wrongly makes nitride faster than silica in dilute HF, and Ge slower than Si in H₂O₂.", "The etchant's parts start together, and the cost of bringing them together from a dilute bath is left out.", {"for": ["SnF₃–OSi(OH)₃", "TiF₃–OSi(OH)₃", "ZrF₃–OSi(OH)₃", "HfF₃–OSi(OH)₃"], "about": "A metal starts with at most four neighbours here, fewer than it has in many solids, and so may react far more easily than its film. Its levels include its uptake of water, which is taken to be fast, so they aren't like for like with a nonmetal's. It can take up only the case's own few waters, which it shares with any second metal, so it may still have too few."}], "members": [{"member": "SiF₃–OSi(OH)₃", "ωB97M-V": 38.9, "PBE0-D3(BJ)": 47.1, "r²SCAN-D4": 39.4, "LC-ωPBE-D3(BJ)": 44.4, "CCSD(T)": 50.3, "ωB97M-V in C-PCM": 57.9}, {"member": "GeF₃–OSi(OH)₃", "ωB97M-V": 28.7, "PBE0-D3(BJ)": 27.2, "r²SCAN-D4": 28.2, "LC-ωPBE-D3(BJ)": 32.2, "ωB97M-V in C-PCM": 31.0}, {"member": "SnF₃–OSi(OH)₃", "ωB97M-V": -53.3, "PBE0-D3(BJ)": -27.9, "r²SCAN-D4": -56.6, "LC-ωPBE-D3(BJ)": -36.1, "ωB97M-V in C-PCM": -53.5}, {"member": "TiF₃–OSi(OH)₃", "ωB97M-V": 8.8, "PBE0-D3(BJ)": 16.4, "r²SCAN-D4": 6.1, "LC-ωPBE-D3(BJ)": 16.6, "ωB97M-V in C-PCM": 7.4}, {"member": "ZrF₃–OSi(OH)₃", "ωB97M-V": -26.3, "PBE0-D3(BJ)": -2.0, "r²SCAN-D4": -18.0, "LC-ωPBE-D3(BJ)": -10.0, "ωB97M-V in C-PCM": -51.4}, {"member": "HfF₃–OSi(OH)₃", "ωB97M-V": -40.3, "PBE0-D3(BJ)": -3.4, "r²SCAN-D4": -27.0, "LC-ωPBE-D3(BJ)": -21.0, "ωB97M-V in C-PCM": -75.4}], "agreement": {"margin": 4.0, "all methods": {"on_each_member's_sign": {"agree": 4, "disagree": 0, "too_close_to_tell": 2}, "on_each_pair's_order": {"agree": 12, "disagree": 1, "too_close_to_tell": 2}}, "PBE0-D3(BJ) against ωB97M-V": {"on_each_member's_sign": {"agree": 4, "disagree": 0, "too_close_to_tell": 2}, "on_each_pair's_order": {"agree": 14, "disagree": 0, "too_close_to_tell": 1}, "mean_difference": 16.8, "mean_absolute_difference_as_percent_of_the_mean_size": 52.9, "mean_absolute_difference_in_changes_between_members_as_percent_of_their_mean_size": 37.2}, "r²SCAN-D4 against ωB97M-V": {"on_each_member's_sign": {"agree": 6, "disagree": 0}, "on_each_pair's_order": {"agree": 15, "disagree": 0}, "mean_difference": 2.6, "mean_absolute_difference_as_percent_of_the_mean_size": 14.6, "mean_absolute_difference_in_changes_between_members_as_percent_of_their_mean_size": 16.6}, "LC-ωPBE-D3(BJ) against ωB97M-V": {"on_each_member's_sign": {"agree": 6, "disagree": 0}, "on_each_pair's_order": {"agree": 15, "disagree": 0}, "mean_difference": 11.6, "mean_absolute_difference_as_percent_of_the_mean_size": 35.5, "mean_absolute_difference_in_changes_between_members_as_percent_of_their_mean_size": 17.4}, "ωB97M-V in C-PCM against ωB97M-V": {"on_each_member's_sign": {"agree": 6, "disagree": 0}, "on_each_pair's_order": {"agree": 13, "disagree": 1, "too_close_to_tell": 1}, "mean_difference": -6.75, "mean_absolute_difference_as_percent_of_the_mean_size": 42.3, "mean_absolute_difference_in_changes_between_members_as_percent_of_their_mean_size": 50.3}}}]}